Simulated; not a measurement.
{"formula": "Sr2Pt3O9", "space_group": "I23", "property": "magnetic ground state among collinear orders", "method": {"name": "r²SCAN", "program": "dft", "known_error": "On oxides and halides that come out as metals without a U in our tests, it told rightly whether a magnet has a net moment or is an antiferromagnet in 25 of 44, and gave moments to 32 of 38 that have no magnetic order. Its competing phases and elements may have used one too. Put on one zero, their energies agreed within 0.13 meV per atom in nine of ten, but about one magnetic run in fifty ended in another state."}, "notes": ["The moments are spins alone, and a site's is that within a sphere whose radius is about 0.4 of its atom's shortest bond.", "A label such as O1 counts that element's sites, in the structure's order.", "The values with spin–orbit coupling rest on a further run, with no atom moved and the spins started along c. All the others leave it out.", "Without a U, r²SCAN can turn an insulating oxide or halide with moments into a metal.", "r²SCAN can give a metal moments that are too large, or that the real one lacks, and can choose the wrong order."], "caution": "Some of these results are doubtful; see the notes after them.", "values": {"magnetic_order": "ferromagnetic", "kind_of_order_is_decided_in_this_method": false, "net_moment_μB_per_formula_unit": 2.0, "magnetisation_T": 0.12, "site_moments_μB": {"Pt": 0.25, "O1": 0.14, "O2": 0.09}, "spin_polarisation_at_fermi_level_percent": -93, "whole_band_gap_of_the_insulating_spin_eV": 2.36, "with_spin_orbit": {"sizes_of_spin_moments_μB": {"Pt": 0.21}, "net_spin_moment_μB_per_formula_unit": 1.68}, "without_it_on_the_same_k_points": {"sizes_of_spin_moments_μB": {"Pt": 0.25}, "net_spin_moment_μB_per_formula_unit": 2.0}, "list_of_orders": [{"order": "parallel spins", "energy_meV_per_magnetic_atom": 0}, {"order": "spins opposed in 1/3 of the Pt–Pt pairs at 2.92 Å and 1/3 at 5.81 Å", "energy_meV_per_magnetic_atom": 2.8}, {"order": "spins opposed in none of the Pt–Pt pairs at 2.92 Å and all at 5.81 Å (0.2 μB on only 2/3 of the Pt)", "energy_meV_per_magnetic_atom": 5.3}, {"order": "no moments", "energy_meV_per_magnetic_atom": 26}]}, "structure": {"cell": {"a": 9.285}, "sites": [["Sr", "8c", 0.1979, 0.1979, 0.1979], ["Pt", "12e", 0.3425, 0.5, 0], ["O", "12d", 0.3536, 0, 0], ["O", "24f", 0.0194, 0.3316, 0.7114]], "relaxed_in": "r²SCAN", "starting_structure": "a guess, made by putting other elements into another crystal's structure, and relaxing or resizing it with learned potentials"}, "ground_state": {"method": "r²SCAN", "program": "dft", "energy_above_hull_meV_per_atom": 0}, "notes_on_the_results": {"notes": ["By their coarse meshes of k-points, the list's energies can be several meV off.", "The polarisation is averaged over about 0.1 eV, and is negative since it favours the minority spin.", "The magnetic order is undecided, since the lowest states are too close to rank with confidence. One of them has opposed spins and no net moment, and the values are for another.", "This is the lowest state found from 12 collinear starts. The list's distances and energies, per Pt, are from rougher runs with fewer k-points, on the structure relaxed from parallel spins. With the two compared states relaxed and with the full k-points, the best other state lies 2.0 meV per Pt higher.", "The ground state's Fermi level lies about 0.5 eV below a gap of about 1.7 eV, with 4 holes between them for every 28 atoms. It is a half-metal, with its gap in the majority spin. The polarisation's average reaches an edge of that gap, so the polarisation isn't a half-metal's 100% in the other spin, and the crystal may only be near one."]}}